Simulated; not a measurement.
{"formula": "Ni5Ag3", "space_group": "Cmmm", "property": "orbital make-up of the electronic states", "method": {"name": "r²SCAN, with Löwdin's projections of the states", "program": "our DFT code", "known_error": "In our tests on 61 crystals, our DFT code and VASP agreed within 0.05 eV on a centre and 1 point on a share nine times in ten, but another choice of orbitals often changes a share by 10 to 60% of itself, and typically moves a centre by 0.1 eV, or by 0.3 for an early metal's d and 0.7 for a metal's p."}, "notes": ["Our DFT code projects the states on free atoms' orbitals, made orthogonal by Löwdin's method, and our own script averages over energy, so counts and shares are approximate.", "A shell's centre is the mean energy of the middle 80% of its filled states, over all its element's atoms, and its marks are the means around their 10% and 90% points. Its count includes its share of the bonds, so a formally empty shell has one too.", "Energies are from the Fermi level, and states are counted down to −12 eV. A shell may have gaps between its marks, so its centre is a mean and needn't be a level. Weight in a distant band can pull a mark far out, and the centre too.", "Densities of states are of both spins, and are converged to about 5%, except beside narrow peaks and in dips. Those at the Fermi level are averaged over about 0.1 eV, so beside a steep edge they take in its tail.", "The rest of the states lies in shells that aren't named, such as most elements' outer s, or in no orbital, as between the atoms. Most metals' empty p shells aren't projected on, so their neighbours' counts and shares take in part of that weight.", "The remaining notes are on the crystal's structure and ground state.", "r²SCAN can give a metal moments that are too large, or that the real one lacks, and can choose the wrong order."], "values": {"filled_shells": {"Ni 3d": {"electrons_per_atom": 8.9, "centre_eV": -1.53, "lower_mark_eV": -3.3, "upper_mark_eV": -0.5}, "Ag 4d": {"electrons_per_atom": 9.8, "centre_eV": -5.2, "lower_mark_eV": -6.4, "upper_mark_eV": -3.0}}, "states_at_the_fermi_level_per_eV_per_atom": 0.82, "mean_states_per_eV_per_atom_in_ranges_from_the_fermi_level": {"−1.5 to 0 eV": 2.18, "−0.3 to 0 eV": 1.27, "0 to 0.3 eV": 0.83, "0 to 1.5 eV": 0.48}, "shares_at_the_fermi_level_percent": {"Ni 3d": 81, "Ag 4d": 5, "the rest": 15}, "states_at_the_fermi_level_per_eV_per_atom_of_its_element": {"Ni 3d": 1.06, "Ag 4d": 0.11}}, "structure": {"cell": {"a": 7.454, "b": 7.579, "c": 3.68}, "sites": [["Ni", "2a", 0, 0, 0], ["Ni", "4e", 0.25, 0.25, 0], ["Ni", "4h", 0.2392, 0, 0.5], ["Ag", "2b", 0.5, 0, 0], ["Ag", "4j", 0, 0.2435, 0.5]], "relaxed_in": "r²SCAN", "starting_structure": "a guess, made by putting other elements into a known structure and scaling its cell"}, "ground_state": {"method": "r²SCAN", "program": "our DFT code", "energy_above_hull_meV_per_atom": 317, "magnetic_order": "ferromagnetic"}, "notes_on_the_results": {"notes": ["Within 1.5 eV of the Fermi level the density of states, per eV and atom and averaged over about 0.1 eV, is highest (3.28) at −0.90 eV. It stays above half of that from −2.03 to −0.58 eV, which reaches beyond those 1.5 eV. Within 1.5 eV of the Fermi level it is lowest (0.26) at +1.35 eV."]}, "run_times": {"this_property": ["Our DFT code, r²SCAN single point with density of states (8 atoms, 490 k-points, 3,042-point k-mesh for the density of states, spin-polarised): 78 s on 16 vCPUs (Intel Xeon)."]}}